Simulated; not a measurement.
{"series": "Adsorption of compounds of C on bare β-Si₃N₄(0001)", "what_changes": "the ligands", "about": "These values are gathered from the members' own records, and the series may have further members that aren't given here. A pair of members is compared in the methods that have both. The methods disagree on it if two put it in opposite orders, each by more than any stated margin, and it's otherwise too close to tell if one is within that margin. Signs are counted likewise. A percentage is null where the mean size is within the margin. Agreement between methods doesn't show that they're right.", "quantities": [{"quantity": "adsorption energy, in eV", "methods_and_checks": ["Plane-wave PAW DFT, with one adsorbate in a periodic slab's cell. A learned potential proposed the poses, r²SCAN+rVV10 relaxed the best, and the other functionals took its lowest structure, which they relaxed again on metals and left as it was elsewhere, so another form may be lower in them. Each value is for the lowest structure found in which the adsorbate stays whole, counted from the clean slab and the free adsorbate, and is negative for binding. A member that reacted in every start, or in effect in its lowest structure, is missing. Reactions weren't searched for and no barrier was calculated, so a member with no remark on a lower product may be only metastable too. Members can also differ in their cell, as each one's coverage shows, and unlike surfaces in their slab's thickness and in how fully they're ended."], "members": [{"member": "CH4", "note": "0.7 per nm²; C partly bonded to the surface's Si at 2.33 Å; counted from a metastable form of the clean slab; the search also met a lower product of a reaction, at -1.89 eV in r²SCAN+rVV10; its class is unchecked against measurements", "r²SCAN+rVV10": -0.4, "rev-vdW-DF2": -0.29, "RPBE-D3": -0.25, "HSE06-D3": -0.45, "ωB97M-V": -0.41}, {"member": "CHF3", "note": "0.7 per nm²; F bonded to the surface's Si at 1.80 Å; counted from a metastable form of the clean slab; the search also met a lower product of a reaction, at -5.42 eV in r²SCAN+rVV10; its class is unchecked against measurements", "r²SCAN+rVV10": -0.95, "rev-vdW-DF2": -0.73, "RPBE-D3": -0.56, "HSE06-D3": -0.77, "ωB97M-V": -0.94}, {"member": "CF4", "note": "0.7 per nm²; F bonded to the surface's Si at 1.96 Å; counted from a metastable form of the clean slab; the search also met a lower product of a reaction, at -5.69 eV in r²SCAN+rVV10; its class is unchecked against measurements", "r²SCAN+rVV10": -0.42, "rev-vdW-DF2": -0.23, "RPBE-D3": -0.06, "HSE06-D3": -0.27, "ωB97M-V": -0.42}], "agreement": {"margin": 0.05, "all methods": {"on_each_member's_sign": {"agree": 3, "disagree": 0}, "on_each_pair's_order": {"agree": 2, "disagree": 0, "too_close_to_tell": 1}}, "rev-vdW-DF2 against r²SCAN+rVV10": {"on_each_member's_sign": {"agree": 3, "disagree": 0}, "on_each_pair's_order": {"agree": 2, "disagree": 0, "too_close_to_tell": 1}, "mean_difference": 0.173, "mean_absolute_difference_as_percent_of_the_mean_size": 29.4, "mean_absolute_difference_in_changes_between_members_as_percent_of_their_mean_size": 20.0}, "RPBE-D3 against r²SCAN+rVV10": {"on_each_member's_sign": {"agree": 3, "disagree": 0}, "on_each_pair's_order": {"agree": 2, "disagree": 0, "too_close_to_tell": 1}, "mean_difference": 0.3, "mean_absolute_difference_as_percent_of_the_mean_size": 50.8, "mean_absolute_difference_in_changes_between_members_as_percent_of_their_mean_size": 43.6}, "HSE06-D3 against r²SCAN+rVV10": {"on_each_member's_sign": {"agree": 3, "disagree": 0}, "on_each_pair's_order": {"agree": 2, "disagree": 0, "too_close_to_tell": 1}, "mean_difference": 0.0933, "mean_absolute_difference_as_percent_of_the_mean_size": 21.5, "mean_absolute_difference_in_changes_between_members_as_percent_of_their_mean_size": 41.8}, "ωB97M-V against r²SCAN+rVV10": {"on_each_member's_sign": {"agree": 3, "disagree": 0}, "on_each_pair's_order": {"agree": 2, "disagree": 0, "too_close_to_tell": 1}, "mean_difference": 0.0, "mean_absolute_difference_as_percent_of_the_mean_size": 1.1, "mean_absolute_difference_in_changes_between_members_as_percent_of_their_mean_size": 3.6}}}]}